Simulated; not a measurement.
{"property": "local vibrational modes of a defect", "host": "wurtzite GaN", "formula": "GaN", "defect": "In on a site of Ga paired with an interstitial F", "symbol": "In_Ga–F_i", "charge": "-1", "space_group_of_the_host": "P6_3mc", "series": ["Local modes of an interstitial F paired with another defect, in wurtzite GaN", "Local modes of In_Ga–F_i in wurtzite GaN, by charge", "Local modes of In_Ga–F_i(-1) across hosts"], "method": "Every value is calculated by DFT, and not measured, in the plane-wave PAW program VASP 6.6.1, and is in the meta-GGA r²SCAN unless it's under another method's name. The cell has 72 sites, on the lattice of r²SCAN in our DFT code, with one mean-value k-point, a cutoff of 500 eV and the PAW files F_GW_new, Ga_d_GW, In_d and N_GW_new. Its charge has a uniform background, and its forces no correction for that. Each run began with a rough one in PBEsol, from neutral atoms, whose mismatch in charge can set off a BRMIX warning there. The form and spin that it starts from were the lowest at this charge in HSE06, in a search of many sites, shapes and spins in our DFT code, on an earlier build, in which this charge is stable for some Fermi levels. That leaves out states whose carrier spreads into the host's bands. Such a search misses a lower form in about 4% of cases. r²SCAN relaxed that start, and moved the light atom (F#1) by ±0.02 Å along three axes. The other force constants began as the perfect supercell's in r²SCAN, with guessed springs for new bonds. Those that a local mode needs were then calculated, by further moves along it, until at least 95% of it lay along calculated moves. That analysis is by our own code. To compare methods, the screened hybrid HSE06 and the GGAs PBEsol and RPBE were each set to relax the defect in that cell, and to move it there along the highest of those modes, up to three (only the highest of a degenerate set), allowing for a small change in their shape. All keep that one lattice. Each method's own would change its values. There is no dispersion term, spin–orbit coupling, temperature or zero-point expansion of the lattice.", "lab_check": "For modes of heavier atoms, r²SCAN passed a check against 45 measured lines in semiconductors, with none in an oxide. It found no mode for one. Its harmonic values of the rest were 2.0% off on average and 9% at worst, and its changes between defects in one host were 8% off, with the right sign in 269 of the 270 that were over 3%. HSE06 was about 2% off, and PBEsol and RPBE 3 to 4% too low. Over both H and heavier atoms, 45 isotope shifts were 4.6% off. Most of the measured lines were read in abstracts, reviews and tables, and no mode in a gap of the host's bands was among them.", "known_error": "In 95 defects in oxides, nitrides and other crystals with wide gaps, a cell of about twice this size changed local modes by 0.5% on average and 2.6% at most, but for one that relaxed otherwise. A 2×2×2 k-mesh changed those of about 120 defects by 0.2% on average and 3% at most. Harder PAW files at 950 eV changed 115 defects' modes by 0.5% on average and 7% at most. Moving every atom changed three defects' by at most 0.2%. A mode near a band's edge can count as local in one cell and not in another, and one can be missed if it's weakly localised, above all in a gap, or if it lies mostly on a displaced neighbour. Under 1,000 cm⁻¹ HSE06's values, which come from its forces, are now and then rough. ", "definitions": "A local mode here lies outside the perfect crystal's phonon bands (over 1% above their top, or in a gap and 2.5% clear of them), and has at least 30% of its kinetic energy on the light atoms and their neighbours. The defect's other atoms may have modes of their own, which are given apart, and only where they were calculated and lie over 2% above the bands. The point group is that of the atoms within about 3 Å of the defect, to 0.05 Å. Modes that it makes degenerate are given as one, at their mean, since the cell's shape and its k-points can split them, and can lower the point group too. Wavenumbers are harmonic unless they're called anharmonic, and are for each element's commonest isotope. Whether a mode shows in infrared absorption or Raman scattering isn't calculated. A light atom's force constants and own wavenumbers are with every other atom held, along its three principal axes, and aren't lines of a spectrum. Its quartiles are those of the wavenumbers among which its kinetic energy along that axis is shared once all atoms move. Inside the host's bands these are rough, since they rest mostly on the perfect crystal's force constants, and are no sharp lines. A small v is a vacancy.", "notes": ["In its shape's description a list of an atom's neighbours stops at twelve, so more can lie within its range of lengths.", "It may have further local modes, whose calculation didn't settle."], "structure_in_r²SCAN": {"shape": "One F lies between the sites, with 5 Ga at 2.00 to 2.59 Å, 6 N at 2.32 to 2.46 Å and 1 In at 2.47 Å. One In lies on a 4-fold site of Ga, with 4 N at 2.12 to 2.13 Å and 1 F at 2.47 Å. Those two atoms are 2.47 Å apart.", "point_group": "Cs", "atoms_Å": {"F#1": "0.000 0.000 0.000", "Ga#2": "-0.055 1.815 -0.834", "Ga#3": "1.547 -0.960 -0.836", "Ga#4": "-1.603 -0.921 -0.798", "N#5": "-1.721 -0.979 1.206", "N#6": "1.656 -1.162 1.141", "N#7": "-0.180 2.018 1.144", "N#8": "1.635 0.941 -1.507", "N#9": "-0.045 -1.926 -1.520", "N#10": "-1.690 0.930 -1.520", "In#11": "1.528 0.883 1.724"}, "largest_force_left_eV/Å": 0.007}, "electrons_in_r²SCAN": {"net_spin_μB": 0, "least_gap_within_one_spin_at_the_k_point_eV": 3.54, "energies_of_other_net_spins_above_it_unrelaxed_eV": {"2 μB": 3.49}}, "top_of_the_host's_phonon_bands_in_r²SCAN": "742 cm⁻¹, from the force constants of a perfect cell of 156 sites. Those lack the long-range field of the longest longitudinal optical waves, which may lie higher, or in a gap. Without that field a gap among the optical bands can also close, and a mode in it then isn't listed.", "local_modes": [{"r²SCAN_wavenumber_cm⁻¹": 831, "degeneracy": 1, "lies": "12% above the host's phonon bands", "motion": "It's mostly a motion of other atoms, with under a tenth of its kinetic energy on F#1.", "shares_of_its_kinetic_energy": {"N#6": 0.57, "N#7": 0.25, "N#5": 0.06, "F#1": 0.03}, "moves_for_a_longest_of_1": {"F#1": "-0.09 0.02 -0.18", "N#5": "-0.27 -0.15 0.11", "N#6": "0.83 -0.43 0.36", "N#7": "0.02 0.62 0.23", "N#8": "0.03 0.02 -0.05", "N#9": "-0.01 -0.03 -0.08", "N#10": "-0.02 0.00 -0.06"}, "changes_of_bonds_with_those_moves": {"F#1–Ga#2": -0.11, "F#1–Ga#4": -0.15, "F#1–N#5": 0.36, "F#1–N#6": 1.14, "F#1–N#7": 0.72, "F#1–N#10": -0.13, "F#1–In#11": 0.18}, "isotopes_in_r²SCAN": [{"change": "¹⁵N in place of ¹⁴N at N#6", "wavenumber_cm⁻¹": 807, "shift_cm⁻¹": -24.1}], "by_method_cm⁻¹": {"r²SCAN": 831, "HSE06": 831, "PBEsol": 803, "RPBE": 818}, "methods'_range_as_%_of_their_mean": 3.4}, {"r²SCAN_wavenumber_cm⁻¹": 825, "degeneracy": 1, "lies": "11% above the host's phonon bands", "motion": "It's mostly a motion of other atoms, with under a tenth of its kinetic energy on F#1.", "shares_of_its_kinetic_energy": {"N#7": 0.57, "N#6": 0.26, "F#1": 0.07}, "moves_for_a_longest_of_1": {"F#1": "0.15 -0.27 -0.04", "N#5": "-0.05 -0.08 0.03", "N#6": "-0.56 0.28 -0.26", "N#7": "0.05 0.93 0.37", "N#9": "0.01 0.04 0.07", "N#10": "-0.04 0.01 -0.09"}, "changes_of_bonds_with_those_moves": {"F#1–Ga#2": 0.24, "F#1–Ga#3": -0.27, "F#1–N#5": 0.1, "F#1–N#6": -0.89, "F#1–N#7": 1.25, "F#1–N#9": -0.31, "F#1–N#10": 0.27}, "isotopes_in_r²SCAN": [{"change": "¹⁵N in place of ¹⁴N at N#7", "wavenumber_cm⁻¹": 805, "shift_cm⁻¹": -19.9}], "by_method_cm⁻¹": {"r²SCAN": 825, "HSE06": 824, "PBEsol": 798, "RPBE": 813}, "methods'_range_as_%_of_their_mean": 3.3}, {"r²SCAN_wavenumber_cm⁻¹": 794, "degeneracy": 1, "lies": "7% above the host's phonon bands", "motion": "It's mostly a motion of other atoms, with under a tenth of its kinetic energy on F#1.", "shares_of_its_kinetic_energy": {"N#5": 0.75, "F#1": 0.07, "N#7": 0.03, "N#6": 0.02}, "moves_for_a_longest_of_1": {"F#1": "0.22 0.13 -0.07", "N#5": "-0.79 -0.46 0.40", "N#6": "-0.13 0.09 -0.08", "N#7": "0.02 -0.19 -0.09", "N#8": "-0.07 -0.03 0.06", "N#9": "0.02 -0.05 -0.08", "N#10": "-0.02 0.03 -0.07"}, "changes_of_bonds_with_those_moves": {"F#1–Ga#2": -0.16, "F#1–Ga#3": -0.15, "F#1–Ga#4": 0.22, "F#1–N#5": 1.25, "F#1–N#6": -0.23, "F#1–N#7": -0.27, "F#1–N#8": -0.34, "F#1–N#9": 0.15, "F#1–N#10": 0.13, "F#1–In#11": -0.14}, "isotopes_in_r²SCAN": [{"change": "¹⁵N in place of ¹⁴N at N#5", "wavenumber_cm⁻¹": 773, "shift_cm⁻¹": -20.3}], "by_method_cm⁻¹": {"r²SCAN": 794, "HSE06": 793, "PBEsol": 769, "RPBE": 784}, "methods'_range_as_%_of_their_mean": 3.2}, {"r²SCAN_wavenumber_cm⁻¹": 520, "degeneracy": 1, "lies": "in the gap between the host's phonon bands, from 342 to 538 cm⁻¹", "motion": "It's mostly a motion of other atoms, with under a tenth of its kinetic energy on F#1.", "shares_of_its_kinetic_energy": {"N#7": 0.22, "N#6": 0.17, "N#5": 0.14}, "moves_for_a_longest_of_1": {"F#1": "0.07 0.03 -0.02", "Ga#2": "-0.01 0.02 -0.11", "Ga#3": "0.01 -0.03 -0.10", "Ga#4": "-0.04 -0.02 -0.08", "N#5": "0.30 0.08 0.74", "N#6": "-0.12 0.37 0.79", "N#7": "0.32 -0.33 0.89", "N#8": "0.01 0.06 0.11", "N#9": "0.11 0.01 0.15", "N#10": "0.06 0.04 0.18", "In#11": "-0.04 -0.02 -0.07"}, "changes_of_bonds_with_those_moves": {"F#1–Ga#4": 0.13, "F#1–N#5": 0.2, "F#1–N#7": 0.12, "F#1–N#8": -0.11, "F#1–N#10": -0.12, "F#1–In#11": -0.11}}, {"r²SCAN_wavenumber_cm⁻¹": 417, "degeneracy": 1, "lies": "in the gap between the host's phonon bands, from 342 to 538 cm⁻¹", "shares_of_its_kinetic_energy": {"F#1": 0.73, "N#6": 0.04, "N#7": 0.04, "N#8": 0.03, "N#10": 0.03, "N#9": 0.02}, "moves_for_a_longest_of_1": {"F#1": "0.49 -0.87 0.00", "Ga#2": "-0.02 0.04 -0.01", "N#5": "-0.03 0.05 0.00", "N#6": "0.09 -0.06 0.23", "N#7": "0.01 -0.10 -0.24", "N#8": "-0.11 0.19 0.00", "N#9": "-0.06 -0.15 -0.13", "N#10": "0.17 -0.02 0.13"}, "changes_of_bonds_with_those_moves": {"F#1–Ga#2": 0.85, "F#1–Ga#3": -0.84, "F#1–N#6": -0.58, "F#1–N#7": 0.59, "F#1–N#9": -0.48, "F#1–N#10": 0.46}, "direction_of_F#1's_move": "90° from the c axis"}, {"r²SCAN_wavenumber_cm⁻¹": 395, "degeneracy": 1, "lies": "in the gap between the host's phonon bands, from 342 to 538 cm⁻¹", "shares_of_its_kinetic_energy": {"F#1": 0.69, "N#5": 0.05, "N#8": 0.05, "Ga#2": 0.02, "Ga#3": 0.02}, "moves_for_a_longest_of_1": {"F#1": "0.83 0.47 -0.29", "Ga#2": "-0.02 -0.09 0.04", "Ga#3": "-0.08 0.03 0.04", "N#5": "0.13 0.07 -0.28", "N#6": "-0.02 -0.06 0.10", "N#7": "-0.07 0.01 0.10", "N#8": "0.20 0.11 -0.21", "N#9": "-0.10 0.05 0.05", "N#10": "0.00 -0.11 0.05"}, "changes_of_bonds_with_those_moves": {"F#1–Ga#2": -0.62, "F#1–Ga#3": -0.63, "F#1–Ga#4": 0.77, "F#1–N#5": 0.7, "F#1–N#6": -0.15, "F#1–N#7": -0.14, "F#1–N#8": -0.62, "F#1–N#9": 0.13, "F#1–N#10": 0.14, "F#1–In#11": -0.49}, "direction_of_F#1's_move": "73° from the c axis"}, {"r²SCAN_wavenumber_cm⁻¹": 374, "degeneracy": 1, "lies": "in the gap between the host's phonon bands, from 342 to 538 cm⁻¹", "shares_of_its_kinetic_energy": {"F#1": 0.51, "Ga#4": 0.09, "Ga#2": 0.06, "Ga#3": 0.06}, "moves_for_a_longest_of_1": {"F#1": "0.36 0.20 0.91", "Ga#2": "-0.01 0.15 -0.11", "Ga#3": "0.12 -0.09 -0.11", "Ga#4": "-0.16 -0.10 -0.11", "N#5": "-0.06 -0.03 -0.09", "N#6": "0.07 -0.13 0.03", "N#7": "-0.08 0.12 0.03", "N#8": "-0.05 -0.01 0.01", "N#9": "-0.04 0.14 0.09", "N#10": "0.12 -0.09 0.09"}, "changes_of_bonds_with_those_moves": {"F#1–Ga#2": 0.39, "F#1–Ga#3": 0.38, "F#1–Ga#4": 0.96, "F#1–N#5": -0.11, "F#1–N#6": -0.47, "F#1–N#7": -0.47, "F#1–N#8": 0.21, "F#1–N#9": 0.56, "F#1–N#10": 0.56, "F#1–In#11": -0.89}, "direction_of_F#1's_move": "24° from the c axis"}], "light_atoms_in_r²SCAN": [{"atom": "F#1", "neighbours_Å": {"Ga#2": 1.999, "Ga#3": 2.003, "Ga#4": 2.014, "N#5": 2.319, "N#6": 2.323, "N#7": 2.327, "N#8": 2.415, "N#9": 2.454, "N#10": 2.456, "In#11": 2.467}, "principal_axes": [{"axis": "-0.50 0.86 -0.01", "force_constant_eV/Å²": 16.1, "own_wavenumber_cm⁻¹": 481, "quartiles_cm⁻¹": [420, 420, 420]}, {"axis": "0.85 0.49 -0.17", "force_constant_eV/Å²": 14.9, "own_wavenumber_cm⁻¹": 462, "quartiles_cm⁻¹": [400, 400, 400]}, {"axis": "0.14 0.10 0.99", "force_constant_eV/Å²": 11.3, "own_wavenumber_cm⁻¹": 402, "quartiles_cm⁻¹": [330, 370, 370]}]}], "bonds_by_method_Å": {"mean from F#1 to Ga#2, Ga#3 and Ga#4": {"r²SCAN": 2.005, "HSE06": 2.005, "PBEsol": 2.015, "RPBE": 2.031}}, "host_crystal": {"primitive_cell_Å": ["3.1839 0.0000 0.0000", "-1.5920 2.7574 0.0000", "0.0000 0.0000 5.1846"], "supercell_matrices": {"72 sites": [[-2, 1, 1], [2, -1, 1], [3, 3, 1]]}}, "run_times": ["r²SCAN relaxation, force constants and local modes, in VASP, in the small cell (73 atoms): 10,046 s on 16 vCPUs (Intel Xeon).", "HSE06 relaxation and displacements, in VASP, in the small cell (73 atoms): 2,853 s on 32 vCPUs (AMD EPYC).", "PBEsol relaxation and displacements, in VASP, in the small cell (73 atoms): 648 s on 16 vCPUs (AMD EPYC).", "RPBE relaxation and displacements, in VASP, in the small cell (73 atoms): 806 s on 16 vCPUs (Intel Xeon).", "r²SCAN single point at another spin, in VASP, in the small cell (73 atoms): 229 s on 16 vCPUs (Intel Xeon)."]}